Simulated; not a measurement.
{"reaction": "TaH3Cp2 + HCl → TaH3CpCl + CpH", "what": "Protolysis in the gas: the Cl of HCl takes the place of Cp on Ta, and that leaves with its H.", "abbreviations": {"CpH": "cyclopentadiene, C5H6", "Cp": "cyclopentadienyl, C5H5"}, "about": "One reaction of two uncharged molecules in the gas. The first is a precursor for atomic layer or chemical vapour deposition, a fragment of one or the product of its earlier exchanges, and the other a co-reactant, etchant, by-product or radical that it may meet. Such reactions run where doses overlap, and are only analogues of those on a surface. The reaction was listed by rule, so the same pair may react faster in another way, and its molecules may never have been made. Each is taken as a monomer, though some, such as BH3 and many of Al's, dimerise. Formulas show which atoms are joined, and no multiple bonds.", "method": {"program": "PySCF 2.15.1, in Gaussian basis sets with density fitting. Elements beyond Kr have scalar-relativistic core potentials, and lighter ones no relativity.", "search": "The learned potential OrbMol-v2 searched each molecule's shapes, conformers and spins. It sought the path from random guesses with the bonds half made, and by drawing the free molecules together, and followed each saddle down on both sides. Isomers of one complex are taken to interconvert freely.", "structures": "The lowest few forms of each molecule and the lowest path's saddles were relaxed in ωB97X-D3(BJ), in def2-TZVP with def2-SVP on C and H. So were that path's intermediates, and the reactants' complex and the deepest one where the potential binds them by over 34 kJ/mol, in one whole spin. That functional also gave the harmonic vibrations (by finite differences), the dipoles, the Mayer bond orders and the Hirshfeld charges, whose free atoms are spherical, spin-restricted Hartree–Fock ones.", "energies": "Single points on those structures in def2-TZVPD, with no counterpoise correction. ωB97M-V is the main method, and each molecule has the spin that is lowest in it. Open shells are unrestricted, and so is a singlet saddle, pair's complex or molecule with a partly filled d shell, where ωB97X-D3(BJ) finds that lower. Those states were tested for stability only in that functional, from which the others start. The d⁰ molecules of Cr, Ru and Os were tested too, unless a doubt says otherwise, but are taken as open shells only where all four functionals prefer that by 8 kJ/mol or more, since exact exchange favours it. Other singlet molecules are restricted and untested. r²SCAN has no exact exchange, and usually puts barriers too low. Spin–orbit coupling is left out, but for the levels of free O, OH and halogen atoms, which are from separate first-order PBE0 runs in our DFT code.", "thermal_terms": "Ideal gases at 1 bar, of rigid rotors with unscaled harmonic vibrations, each in one conformer. The entropy of modes under about 100 cm⁻¹ is damped by Grimme's formula. All the methods share these terms.", "rates": "Transition-state theory from the free reactants over each saddle, with Eckart's tunnelling. That is in series with their meeting, as hard spheres 5 Å across, and with the products' parting, by detailed balance with such a meeting (or for a single product, with its falling apart at kT/h). They're forward rates, in the limit of high pressure, with any complex in a steady state. An error of 10 kJ/mol changes one eightfold at 300 °C. The shared entropies' error can be tenfold too, and isn't in the spread."}, "known_errors": ["Against measurements on small molecules, ωB97M-V missed three of our five marks. Its reaction enthalpies are off by 7 kJ/mol on average (8%) in 27 cases with no transition metal, which passed, and by 20 (24%) in 14 with one, which missed. Its 16 rates of abstraction are off threefold on average, which passed. Its 12 other rates are off twentyfold, and their changes between like cases by 106%, which missed. The worst are its only two of transition metals: Ti(NMe2)4 with NH3 is ten million times too slow, for no known reason, and Fe(CO)4 with H2, which changes spin, 20,000 times too fast. Its 20 activation energies are off by 7 kJ/mol (42%), which missed. In that order CCSD(T), which lacks that Ti case, is off by 6%, 16%, elevenfold, eightfold and 21%. Four more cases have no calculated rate. Nearly all the rates are of silanes and germanes, and none is of Mo, W, Ru, Rh or Ir, nor of an exchange between centres, a silylation, an addition to an oxo or a transfer of O.", "In 47 random cases with a rate, most of them small, a separate search from other random starts gave one over ten times higher in 1 (2%), by 300,000 times, and over ten times lower in 2.", "DFT refines only the potential's lowest saddle for a stage, unless that fails. "], "molecules": {"TaH3Cp2": {"spin": "singlet", "reacting_bonds": ["Ta–C 2.38 Å, order 0.42; summed over that group's 5 donor atoms, 2.00"], "charges_e": ["Ta +0.25"], "dipole_D": 2.84, "symmetry_number": 2}, "HCl": {"spin": "singlet", "reacting_bonds": ["H–Cl 1.28 Å, order 0.99"], "dipole_D": 1.26, "symmetry_number": 1}, "TaH3CpCl": {"spin": "singlet", "reacting_bonds": ["Ta–Cl 2.30 Å, order 1.10"], "charges_e": ["Ta +0.38"], "dipole_D": 3.97, "symmetry_number": 1}, "CpH": {"spin": "singlet", "reacting_bonds": ["H–C 1.11 Å, order 0.92"], "dipole_D": 0.49, "symmetry_number": 2}}, "reaction_enthalpy_at_298_K_kJ_mol": {"ωB97M-V": 67.8, "PW6B95-D3(BJ)": 76.1, "PBE0-D3(BJ)": 70.8, "r²SCAN-D4": 58.8, "range": "17.3 kJ/mol, 25% of their mean size", "signs": "agree"}, "of_which_zero_point_kJ_mol": 3.0, "reaction_entropy_at_298_K_J_mol_K": 57.5, "ωB97M-V_reaction_free_energy_at_1_bar_kJ_mol": {"100 °C": 46.4, "200 °C": 40.8, "300 °C": 35.4, "400 °C": 30.1}, "paths": [{"whole_spin": "singlet", "tries": 184, "path": "The lowest found. A lower one may exist.", "stages": [{"imaginary_mode_cm-1": "88i", "enthalpy_over_the_free_reactants_at_298_K_kJ_mol": {"ωB97M-V": 164.6, "PW6B95-D3(BJ)": 153.9, "PBE0-D3(BJ)": 155.3, "r²SCAN-D4": 149.0, "range": "15.6 kJ/mol, 10% of their mean size", "signs": "agree"}, "of_which_zero_point_kJ_mol": 10.2, "entropy_at_298_K_J_mol_K": -131.7, "parting": ["Ta–C 2.42 Å, order 0.39; summed over that group's 5 donor atoms, 1.39", "H–Cl 2.19 Å, order 0.10"], "forming": ["Ta–Cl 3.38 Å, order 0.28", "H–C 1.14 Å, order 0.78"], "charge_on_the_first_reactants_atoms_e": 0.47, "structure_Å": "Ta 0.00 0.00 0.00; C 0.31 0.13 2.33; H 0.56 -0.76 2.92; C 1.24 1.03 1.76; H 2.33 0.95 1.80; C 0.51 2.08 1.13; H 0.93 2.92 0.59; C -0.87 1.82 1.32; H -1.69 2.39 0.90; C -1.00 0.61 2.04; H -1.95 0.15 2.31; C -1.31 -0.89 -1.91; H -2.03 -1.07 -2.72; C -1.60 -1.69 -0.66; H -2.57 -1.66 -0.16; C -0.49 -2.44 -0.35; H -0.40 -3.16 0.46; C 0.56 -2.15 -1.32; H 1.56 -2.59 -1.29; C 0.12 -1.21 -2.21; H 0.69 -0.78 -3.03; H 1.70 -0.04 -0.27; H 1.08 -1.23 0.59; H 0.54 1.16 -1.19; Cl -3.18 1.01 -0.51; H -1.55 0.21 -1.72"}], "lowest_complexes_found": [{"what": "the reactants' complex", "enthalpy_over_the_free_reactants_at_298_K_kJ_mol": {"ωB97M-V": -28.0, "PW6B95-D3(BJ)": -30.3, "PBE0-D3(BJ)": -34.4, "r²SCAN-D4": -33.8, "range": "6.4 kJ/mol, 20% of their mean size", "signs": "agree"}, "entropy_at_298_K_J_mol_K": -130.2, "parting": ["Ta–C 2.38 Å, order 0.43; summed over that group's 5 donor atoms, 2.06", "H–Cl 1.32 Å, order 0.85"], "forming": ["Ta–Cl 4.01 Å, order 0.07", "H–C 2.76 Å, order 0.00"], "charge_on_the_first_reactants_atoms_e": 0.08}]}], "rates": {"°C": [100, 200, 300, 400], "log10_rate_constant_cm3_per_molecule_and_s": {"ωB97M-V": [-36.4, -31.4, -28.1, -25.8], "PW6B95-D3(BJ)": [-34.9, -30.2, -27.1, -25.0], "PBE0-D3(BJ)": [-35.1, -30.4, -27.3, -25.1], "r²SCAN-D4": [-34.2, -29.7, -26.7, -24.6], "range": [2.2, 1.7, 1.4, 1.2]}, "ωB97M-V_log10_chance_per_collision": [-27.0, -22.0, -18.8, -16.5], "ωB97M-V_limited_at_300_°C_by": "a saddle", "ωB97M-V_tunnelling_factor_at_the_highest_saddle": [1.0, 1.0, 1.0, 1.0]}, "run_times": ["search over shapes, conformers and spins, with the learned potential OrbMol-v2, 4 runs (2 to 24 atoms): 10 to 188 s each on 4 vCPUs (AMD EPYC).", "ωB97X-D3(BJ) relaxations and vibrations, and single points in four functionals, in PySCF, 2 runs (15 to 24 atoms): 650 to 2,384 s each on 8 vCPUs (AMD EPYC).", "ωB97X-D3(BJ) relaxations and vibrations, and single points in four functionals, in PySCF, 2 runs (2 to 11 atoms): 8 to 154 s each on 4 vCPUs (AMD EPYC).", "search for a reaction's path, with the learned potential OrbMol-v2, 2 runs (26 atoms): 1,330 to 2,367 s each on 16 vCPUs (AMD EPYC).", "ωB97X-D3(BJ) saddle search and vibrations, and single points in four functionals, in PySCF (26 atoms): 2,502 s on 8 vCPUs (AMD EPYC).", "ωB97X-D3(BJ) relaxation of a complex, its vibrations, and single points in four functionals, in PySCF (26 atoms): 3,982 s on 8 vCPUs (AMD EPYC)."]}